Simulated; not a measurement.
{"formula": "KCmTe4", "space_group": "P4/nbm", "property": "magnetic ordering temperature, exchange couplings and magnons", "method": {"name": "r²SCAN+rVV10 fit to collinear orders' energies, with a classical Monte Carlo", "program": "The DFT code and UppASD 6.0.2", "known_error": "Our tests had too few crystals with such spins to give its error."}, "notes": ["The couplings are from the energies of collinear orders, with the relaxed crystal held. 11 runs were made, in cells of up to 24 atoms. The k-meshes have 27 to 54 points.", "The Curie–Weiss temperature is much rougher than an ordering temperature, and can have the wrong sign where couplings compete.", "With the same couplings, quantum spins S would have mean-field and Curie–Weiss temperatures (S + 1)/S times as large as these classical ones.", "The remaining notes are on the crystal's structure and ground state.", "Nearly all the compounds of Cm from which the hull is built are copies of like elements' compounds, so a missing competing phase is likelier than usual.", "Without spin–orbit coupling, a narrow gap in r²SCAN+rVV10 of a compound of Sb, Te, Hg or Tl can be too wide as well as too narrow.", "r²SCAN+rVV10 can choose the wrong magnetic order, or give one to a crystal that really has none."], "caution": "Some of these results are doubtful; see the notes after them.", "values": {"neel_temperature_K": null}, "structure": {"origin_choice": 2, "cell": {"a": 6.876, "c": 8.656}, "sites": [["K", "2a", 0.25, 0.25, 0], ["Cm", "2b", 0.25, 0.25, 0.5], ["Te", "8m", 0.1062, 0.8938, 0.2837]], "relaxed_in": "r²SCAN+rVV10", "starting_structure": "a guess, made by putting other elements into another crystal's structure, with its cell estimated from like compounds, by learned potentials and a fit to DFT's volumes"}, "ground_state": {"method": "r²SCAN+rVV10", "program": "dft", "energy_above_hull_meV_per_atom": 0, "magnetic_order": "antiferromagnetic"}, "notes_on_the_results": {"notes": ["Because of the f moments of Cm, none of the figures below is given as a value.", "They are fitted to E = −Σ J e·e over pairs of unit vectors, so a positive J favours parallel spins. There are 3 couplings, out to 8.7 Å, which take in those of longer bonds. Of the couplings, 1 is too small to tell from none, and taken as none. The fit misses the energies by 0.24 meV per spin, where those energies span 9.4 meV per spin. So large a misfit could hide weak couplings that matter, so the results are rough. The spins are Cm 7.0 μB, by the orders' net moments. Spin–orbit coupling is left out, and the functional describes the f moments of Cm badly, so what follows may be far from the truth.", "The chief couplings in meV, each with the first atom's number of such neighbours and how their spins lie: Cm–Cm −2.08 (4 at 4.86 Å, half opposed), −1.26 (4 at 6.88 Å, opposed).", "All of one atom's couplings add up to: Cm +5.03 meV. In such a sum each counts as positive where it favours this order. In the model, parallel spins lie 9.2 meV per spin above this order, with the structure held.", "In the model this order is stable against every small turn, so no spiral, canting or other order lies lower.", "In a classical Monte Carlo (UppASD) it orders at 5.9 K, against 19 K in mean field. In one direction its order has next to no stiffness, since its layers or chains are hardly coupled or since couplings cancel, and a lone layer or chain of such spins never quite orders. So the Monte Carlo's figure is only an estimate: the temperature at which the order spreads across the finite sample that was simulated, or across one of its layers. Whether and where the real crystal orders would depend on its anisotropy and on quantum fluctuations, which are left out. Couplings that oppose this order cancel 45% of those that favour it. The Monte Carlo's figure is sensitive to errors in that share. The Curie–Weiss temperature is −52 K for these classical spins.", "Magnons, by UppASD's linear spin-wave theory without anisotropy: their band is 2.6 meV wide, and the lowest branch's long waves travel at up to 0.60 km/s. Another branch, with little or no gap, reaches 1.9 km/s, by the same theory in our own scripts. The second is taken as the magnons' speed.", "The remaining notes are on the crystal's structure and ground state.", "The ground state's band edges weren't searched for again with spin–orbit coupling, so its gap with that may be too wide."]}, "run_times": {"this_property": ["r²SCAN+rVV10 single point, 9 runs (24 atoms, spin-polarised): from 53 s to 2.2 min (both of those: 32 k-points) on 16 vCPUs (Intel Xeon), summing to 12 min.", "r²SCAN+rVV10 single point, 2 runs (12 atoms, 54 k-points, spin-polarised): 55 s to 2.8 min each on 4 vCPUs (Intel Xeon).", "UppASD, classical Heisenberg Monte Carlo temperature scan with the model's ground state and spin waves (4 spins and 16 couplings per cell, supercells of some thousands of spins): 17 s on 16 vCPUs (Intel Xeon).", "Together these used 3.5 vCPU-hours."]}}